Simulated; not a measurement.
{"reaction": "MoO2F2 + Al(CH3)2Cl → MoO2ClF + Al(CH3)2F", "what": "Exchange of ligands in the gas: F on Mo changes places with Cl on the Al of Al(CH3)2Cl.", "about": "One reaction of two uncharged molecules in the gas. The first is a precursor for atomic layer or chemical vapour deposition, a fragment of one or the product of its earlier exchanges, and the other a co-reactant, etchant, by-product or radical that it may meet. Such reactions run where doses overlap, and are only analogues of those on a surface. The reaction was listed by rule, so the same pair may react faster in another way, and its molecules may never have been made. Each is taken as a monomer, though some, such as BH3 and many of Al's, dimerise. Formulas show which atoms are joined, and no multiple bonds.", "method": {"program": "PySCF 2.15.1, in Gaussian basis sets with density fitting. Elements beyond Kr have scalar-relativistic core potentials, and lighter ones no relativity.", "search": "The learned potential OrbMol-v2 searched each molecule's shapes, conformers and spins. It sought the path from random guesses with the bonds half made, and by drawing the free molecules together, and followed each saddle down on both sides. Isomers of one complex are taken to interconvert freely.", "structures": "The lowest few forms of each molecule and the lowest path's saddles were relaxed in ωB97X-D3(BJ), in def2-TZVP with def2-SVP on C and H. So were that path's intermediates, and the reactants' complex and the deepest one where the potential binds them by over 34 kJ/mol, in one whole spin. That functional also gave the harmonic vibrations (by finite differences), the dipoles, the Mayer bond orders and the Hirshfeld charges, whose free atoms are spherical, spin-restricted Hartree–Fock ones.", "energies": "Single points on those structures in def2-TZVPD, with no counterpoise correction. ωB97M-V is the main method, and each molecule has the spin that is lowest in it. Open shells are unrestricted, and so is a singlet saddle, pair's complex or molecule with a partly filled d shell, where ωB97X-D3(BJ) finds that lower. Those states were tested for stability only in that functional, from which the others start. The d⁰ molecules of Cr, Ru and Os were tested too, unless a doubt says otherwise, but are taken as open shells only where all four functionals prefer that by 8 kJ/mol or more, since exact exchange favours it. Other singlet molecules are restricted and untested. r²SCAN has no exact exchange, and usually puts barriers too low. Spin–orbit coupling is left out, but for the levels of free O, OH and halogen atoms, which are from separate first-order PBE0 runs in our DFT code.", "CCSD(T)": "On restricted Hartree–Fock orbitals with a frozen core, in def2-TZVPP, plus MP2's change on going to def2-QZVPP. It isn't extrapolated to a complete basis. Transition metals' outer s and p shells, and the d shells of Ga to Br and In to I, are correlated in these valence bases with no counterpoise correction, which overbinds their saddles and complexes (by up to 26 kJ/mol, or 39%, in a few tests in MP2).", "thermal_terms": "Ideal gases at 1 bar, of rigid rotors with unscaled harmonic vibrations, each in one conformer. The entropy of modes under about 100 cm⁻¹ is damped by Grimme's formula. All the methods share these terms.", "rates": "Transition-state theory from the free reactants over each saddle, with Eckart's tunnelling. That is in series with their meeting, as hard spheres 5 Å across, and with the products' parting, by detailed balance with such a meeting (or for a single product, with its falling apart at kT/h). They're forward rates, in the limit of high pressure, with any complex in a steady state. An error of 10 kJ/mol changes one eightfold at 300 °C. The shared entropies' error can be tenfold too, and isn't in the spread."}, "known_errors": ["Against measurements on small molecules, ωB97M-V missed three of our five marks. Its reaction enthalpies are off by 7 kJ/mol on average (8%) in 27 cases with no transition metal, which passed, and by 20 (24%) in 14 with one, which missed. Its 16 rates of abstraction are off threefold on average, which passed. Its 12 other rates are off twentyfold, and their changes between like cases by 106%, which missed. The worst are its only two of transition metals: Ti(NMe2)4 with NH3 is ten million times too slow, for no known reason, and Fe(CO)4 with H2, which changes spin, 20,000 times too fast. Its 20 activation energies are off by 7 kJ/mol (42%), which missed. In that order CCSD(T), which lacks that Ti case, is off by 6%, 16%, elevenfold, eightfold and 21%. Four more cases have no calculated rate. Nearly all the rates are of silanes and germanes, and none is of Mo, W, Ru, Rh or Ir, nor of an exchange between centres, a silylation, an addition to an oxo or a transfer of O.", "In 47 random cases with a rate, most of them small, a separate search from other random starts gave one over ten times higher in 1 (2%), by 300,000 times, and over ten times lower in 2.", "DFT refines only the potential's lowest saddle for a stage, unless that fails. "], "molecules": {"MoO2F2": {"spin": "singlet", "reacting_bonds": ["Mo–F 1.84 Å, order 0.82"], "charges_e": ["Mo +1.10"], "dipole_D": 0.82, "symmetry_number": 2}, "Al(CH3)2Cl": {"spin": "singlet", "reacting_bonds": ["Al–Cl 2.11 Å, order 1.14"], "charges_e": ["Al +0.58"], "dipole_D": 2.18, "symmetry_number": 2}, "MoO2ClF": {"spin": "singlet", "reacting_bonds": ["Mo–Cl 2.24 Å, order 0.99"], "charges_e": ["Mo +0.99"], "dipole_D": 0.95, "symmetry_number": 1}, "Al(CH3)2F": {"spin": "singlet", "reacting_bonds": ["Al–F 1.67 Å, order 1.06"], "charges_e": ["Al +0.65"], "dipole_D": 1.97, "symmetry_number": 2}}, "reaction_enthalpy_at_298_K_kJ_mol": {"ωB97M-V": -20.7, "PW6B95-D3(BJ)": -25.9, "PBE0-D3(BJ)": -22.3, "r²SCAN-D4": -21.1, "CCSD(T)": -32.2, "range": "11.5 kJ/mol, 47% of their mean size", "signs": "agree"}, "of_which_zero_point_kJ_mol": -0.2, "reaction_entropy_at_298_K_J_mol_K": 8.6, "ωB97M-V_reaction_free_energy_at_1_bar_kJ_mol": {"100 °C": -23.9, "200 °C": -24.7, "300 °C": -25.6, "400 °C": -26.4}, "paths": [{"whole_spin": "singlet", "tries": 64, "path": "The lowest found. A lower one may exist.", "stages": [{"no_barrier": "On the potential the free reactants can fall together into an intermediate with both the old and the new bonds with no barrier. ωB97X-D3(BJ) single points at 22 places on that approach, from +1 to -126 kJ/mol over those molecules in their lowest spins, show none over 4 kJ/mol, though one between two of them wouldn't show, and that functional and basis tend to bind more than ωB97M-V does."}, {"no_barrier": "On the potential the free products can fall together into an intermediate with both the old and the new bonds with no barrier. ωB97X-D3(BJ) single points at 23 places on that approach, from +2 to -99 kJ/mol over those molecules in their lowest spins, show none over 4 kJ/mol, though one between two of them wouldn't show, and that functional and basis tend to bind more than ωB97M-V does."}], "lowest_complexes_found": [{"what": "the products' complex", "enthalpy_over_the_free_reactants_at_298_K_kJ_mol": {"ωB97M-V": -112.1, "PW6B95-D3(BJ)": -119.4, "PBE0-D3(BJ)": -111.8, "r²SCAN-D4": -121.6, "range": "9.8 kJ/mol, 8% of their mean size", "signs": "agree"}, "entropy_at_298_K_J_mol_K": -179.9, "parting": ["Mo–F 2.27 Å, order 0.27", "Al–Cl 3.95 Å, order 0.00"], "forming": ["Mo–Cl 2.23 Å, order 1.11", "Al–F 1.78 Å, order 0.66"], "other_bonds_between_the_two": ["O–Al 1.96 Å, order 0.48"], "charge_on_the_first_reactants_atoms_e": -0.02}, {"what": "an intermediate with both the old and the new bonds", "enthalpy_over_the_free_reactants_at_298_K_kJ_mol": {"ωB97M-V": -97.9, "PW6B95-D3(BJ)": -100.3, "PBE0-D3(BJ)": -94.8, "r²SCAN-D4": -98.5, "range": "5.5 kJ/mol, 6% of their mean size", "signs": "agree"}, "entropy_at_298_K_J_mol_K": -170.2, "parting": ["Mo–F 2.13 Å, order 0.32", "Al–Cl 2.34 Å, order 0.50"], "forming": ["Mo–Cl 2.45 Å, order 0.67", "Al–F 1.80 Å, order 0.58"], "charge_on_the_first_reactants_atoms_e": -0.05}, {"what": "the reactants' complex", "enthalpy_over_the_free_reactants_at_298_K_kJ_mol": {"ωB97M-V": -90.3, "PW6B95-D3(BJ)": -94.5, "PBE0-D3(BJ)": -92.5, "r²SCAN-D4": -99.7, "range": "9.4 kJ/mol, 10% of their mean size", "signs": "agree"}, "entropy_at_298_K_J_mol_K": -178.3, "parting": ["Mo–F 1.85 Å, order 0.86", "Al–Cl 2.32 Å, order 0.53"], "forming": ["Mo–Cl 2.52 Å, order 0.66", "Al–F 4.26 Å, order 0.00"], "other_bonds_between_the_two": ["O–Al 1.88 Å, order 0.57"], "charge_on_the_first_reactants_atoms_e": 0.0}]}], "rates": {"no_saddle": "The methods enter only by the reaction's free energy, so their agreement says nothing of the rate's error.", "°C": [100, 200, 300, 400], "log10_rate_constant_cm3_per_molecule_and_s": {"ωB97M-V": [-9.5, -9.5, -9.5, -9.4], "PW6B95-D3(BJ)": [-9.5, -9.5, -9.5, -9.4], "PBE0-D3(BJ)": [-9.5, -9.5, -9.5, -9.4], "r²SCAN-D4": [-9.5, -9.5, -9.5, -9.4], "CCSD(T)": [-9.5, -9.5, -9.4, -9.4], "range": [0.0, 0.0, 0.1, 0.0]}, "ωB97M-V_log10_chance_per_collision": [0.0, 0.0, 0.0, 0.0], "ωB97M-V_limited_at_300_°C_by": "the reactants' meeting, so this is only a ceiling, and the need to line up can make the real rate far lower"}, "run_times": ["search over shapes, conformers and spins, with the learned potential OrbMol-v2, 4 runs (5 to 10 atoms): 14 to 28 s each on 4 vCPUs (AMD EPYC).", "ωB97X-D3(BJ) relaxations and vibrations, and single points in four functionals, in PySCF, 2 runs (5 atoms): 117 to 132 s each on 8 vCPUs (AMD EPYC).", "ωB97X-D3(BJ) relaxations and vibrations, and single points in four functionals, in PySCF, 2 runs (10 atoms): 127 to 141 s each on 4 vCPUs (AMD EPYC).", "search for a reaction's path, with the learned potential OrbMol-v2 (15 atoms): 423 s on 16 vCPUs (AMD EPYC).", "ωB97X-D3(BJ) single points along a path, in PySCF, 2 runs (15 atoms): 281 to 313 s each on 16 vCPUs (AMD EPYC).", "ωB97X-D3(BJ) relaxation of a complex, its vibrations, and single points in four functionals, in PySCF, 3 runs (15 atoms): 741 to 1,116 s each on 16 vCPUs (AMD EPYC).", "CCSD(T) in a triple-zeta basis, and MP2 in that and a quadruple-zeta one, in PySCF, 4 runs (5 to 10 atoms): 167 to 257 s each on 8 vCPUs (AMD EPYC)."]}